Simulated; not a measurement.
{"series": "Adsorption of fluorinating gases on fluorinated monoclinic ZrO₂(-111), with 18.0 F per nm²", "what_changes": "the gas", "about": "These values are gathered from the members' own records, and the series may have further members that aren't given here. A pair of members is compared in the methods that have both. The methods disagree on it if two put it in opposite orders, each by more than any stated margin, and it's otherwise too close to tell if one is within that margin. Signs are counted likewise. A percentage is null where the mean size is within the margin. Agreement between methods doesn't show that they're right.", "quantities": [{"quantity": "adsorption energy, in eV", "methods_and_checks": ["Plane-wave PAW DFT, with one adsorbate in a periodic slab's cell. A learned potential proposed the poses, r²SCAN+rVV10 relaxed the best, and the other functionals took its lowest structure, which they relaxed again on metals and left as it was elsewhere, so another form may be lower in them. Each value is for the lowest structure found in which the adsorbate stays whole, counted from the clean slab and the free adsorbate, and is negative for binding. A member that reacted in every start, or in effect in its lowest structure, is missing. Reactions weren't searched for and no barrier was calculated, so a member with no remark on a lower product may be only metastable too. Members can also differ in their cell, as each one's coverage shows, and unlike surfaces in their slab's thickness and in how fully they're ended."], "members": [{"member": "HF", "note": "0.8 per nm²; F bonded to the surface's Zr at 2.28 Å, hydrogen-bonded; counted from a metastable form of the clean slab; its class is unchecked against measurements", "r²SCAN+rVV10": -0.78, "rev-vdW-DF2": -0.6, "RPBE-D3": -0.3, "HSE06-D3": -0.65, "ωB97M-V": -0.72}, {"member": "F2", "note": "0.8 per nm²; no bond to the surface; counted from a metastable form of the clean slab; the search also met a lower product of a reaction, at -2.56 eV in r²SCAN+rVV10; its class is unchecked against measurements", "r²SCAN+rVV10": -0.22, "rev-vdW-DF2": -0.12, "RPBE-D3": -0.04, "HSE06-D3": -0.09, "ωB97M-V": -0.18}, {"member": "NF3", "note": "0.8 per nm²; N partly bonded to the surface's Zr at 3.11 Å; counted from a metastable form of the clean slab; its class is unchecked against measurements", "r²SCAN+rVV10": -0.34, "rev-vdW-DF2": -0.19, "RPBE-D3": -0.04, "HSE06-D3": -0.23, "ωB97M-V": -0.33}, {"member": "SF6", "note": "0.8 per nm²; F partly bonded to the surface's Zr at 3.00 Å; counted from a metastable form of the clean slab; its class is unchecked against measurements", "r²SCAN+rVV10": -0.36, "rev-vdW-DF2": -0.2, "RPBE-D3": -0.13, "HSE06-D3": -0.29, "ωB97M-V": -0.34}, {"member": "ClF3", "note": "0.8 per nm²; F bonded to the surface's Zr at 2.13 Å, with 1 Cl–F bond much stretched, with 1 Zr–F bond of the slab opened; counted from a metastable form of the clean slab; its class is unchecked against measurements; its own record has a doubt", "r²SCAN+rVV10": -0.94, "rev-vdW-DF2": -0.72, "RPBE-D3": -0.36, "HSE06-D3": -0.82, "ωB97M-V": -0.93}, {"member": "XeF2", "note": "0.8 per nm²; F bonded to the surface's Zr at 2.23 Å, with 1 Zr–F bond of the slab opened; counted from a metastable form of the clean slab; its class is unchecked against measurements", "r²SCAN+rVV10": -0.94, "rev-vdW-DF2": -0.74, "RPBE-D3": -0.51, "HSE06-D3": -0.98, "ωB97M-V": -1.06}], "agreement": {"margin": 0.05, "all methods": {"on_each_member's_sign": {"agree": 4, "disagree": 0, "too_close_to_tell": 2}, "on_each_pair's_order": {"agree": 12, "disagree": 0, "too_close_to_tell": 3}}, "rev-vdW-DF2 against r²SCAN+rVV10": {"on_each_member's_sign": {"agree": 6, "disagree": 0}, "on_each_pair's_order": {"agree": 13, "disagree": 0, "too_close_to_tell": 2}, "mean_difference": 0.168, "mean_absolute_difference_as_percent_of_the_mean_size": 28.2, "mean_absolute_difference_in_changes_between_members_as_percent_of_their_mean_size": 13.2}, "RPBE-D3 against r²SCAN+rVV10": {"on_each_member's_sign": {"agree": 4, "disagree": 0, "too_close_to_tell": 2}, "on_each_pair's_order": {"agree": 12, "disagree": 0, "too_close_to_tell": 3}, "mean_difference": 0.367, "mean_absolute_difference_as_percent_of_the_mean_size": 61.5, "mean_absolute_difference_in_changes_between_members_as_percent_of_their_mean_size": 49.5}, "HSE06-D3 against r²SCAN+rVV10": {"on_each_member's_sign": {"agree": 6, "disagree": 0}, "on_each_pair's_order": {"agree": 13, "disagree": 0, "too_close_to_tell": 2}, "mean_difference": 0.0867, "mean_absolute_difference_as_percent_of_the_mean_size": 16.8, "mean_absolute_difference_in_changes_between_members_as_percent_of_their_mean_size": 17.9}, "ωB97M-V against r²SCAN+rVV10": {"on_each_member's_sign": {"agree": 6, "disagree": 0}, "on_each_pair's_order": {"agree": 13, "disagree": 0, "too_close_to_tell": 2}, "mean_difference": 0.00333, "mean_absolute_difference_as_percent_of_the_mean_size": 7.3, "mean_absolute_difference_in_changes_between_members_as_percent_of_their_mean_size": 17.2}}}]}